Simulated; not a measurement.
{"series": "Wet etching by water, helped by NH₃, with 3 further water molecules: Si(NH₂)₃ bound to SiH₃ through a bridge", "what_changes": "the bridge", "about": "These values are gathered from the members' own records, and the series may have further members that aren't given here. A pair of members is compared in the methods that have both. The methods disagree on it if two put it in opposite orders, each by more than any stated margin, and it's otherwise too close to tell if one is within that margin. Signs are counted likewise. A percentage is null where the mean size is within the margin. Agreement between methods doesn't show that they're right.", "quantities": [{"quantity": "the free-energy barrier at 25 °C, in kJ/mol, as the largest rise from the separate reactants, their complex or an intermediate", "methods_and_checks": ["Each cluster is a free molecule, whose name gives the bond that breaks after a dash, or as atoms 1 and 2 of its SMILES, and one step's rate isn't a film's etch rate. The functionals' values are def2-TZVPD single points by PySCF 2.15.1, in SMD water unless another continuum is named, on B3LYP-D4's structures, which a learned potential proposed, and with B3LYP-D4's vibrations. Any CCSD(T) is Psi4 1.11's DLPNO, with MP2's correction to the basis limit and ωB97M-V's solvation. The separate reactants are the cluster alone, and the etchant with its waters, each at 1 mol/L but for water, which is pure. Every method's barrier is along the path whose top is the lowest found by ωB97M-V, though it may start from a minimum beside that path, and every method's highest free energy is on that same path, which needn't be the lowest by the other methods. These calculations missed their check against measurements. ωB97M-V's barriers are 13 kJ/mol (17%) off on average for molecules in water, and order 49 of 53 clearly different pairs rightly, but its differences are about as far off as the measured ones are large. Against films' etch rates it's 27 kJ/mol (30%) off for Si, Ge and their compounds, and 44 (54%) too low for metals' oxides. It orders only 24 of 35 clear pairs of films rightly, and wrongly makes nitride faster than silica in dilute HF, and Ge slower than Si in H₂O₂.", "Water's own path also runs in such a bath, so a barrier above water's doesn't mean that this etchant slows the step."]}, {"quantity": "the path's highest free energy above the separate reactants at 25 °C, in kJ/mol", "methods_and_checks": ["Each cluster is a free molecule, whose name gives the bond that breaks after a dash, or as atoms 1 and 2 of its SMILES, and one step's rate isn't a film's etch rate. The functionals' values are def2-TZVPD single points by PySCF 2.15.1, in SMD water unless another continuum is named, on B3LYP-D4's structures, which a learned potential proposed, and with B3LYP-D4's vibrations. Any CCSD(T) is Psi4 1.11's DLPNO, with MP2's correction to the basis limit and ωB97M-V's solvation. The separate reactants are the cluster alone, and the etchant with its waters, each at 1 mol/L but for water, which is pure. Every method's barrier is along the path whose top is the lowest found by ωB97M-V, though it may start from a minimum beside that path, and every method's highest free energy is on that same path, which needn't be the lowest by the other methods. These calculations missed their check against measurements. ωB97M-V's barriers are 13 kJ/mol (17%) off on average for molecules in water, and order 49 of 53 clearly different pairs rightly, but its differences are about as far off as the measured ones are large. Against films' etch rates it's 27 kJ/mol (30%) off for Si, Ge and their compounds, and 44 (54%) too low for metals' oxides. It orders only 24 of 35 clear pairs of films rightly, and wrongly makes nitride faster than silica in dilute HF, and Ge slower than Si in H₂O₂.", "Water's own path also runs in such a bath, so a barrier above water's doesn't mean that this etchant slows the step."], "members": [{"member": "Si(NH₂)₃–OSiH₃", "ωB97M-V": 62.4, "PBE0-D3(BJ)": 58.2, "r²SCAN-D4": 51.1, "LC-ωPBE-D3(BJ)": 59.7, "ωB97M-V in C-PCM": 76.8}, {"member": "Si(NH₂)₃–NHSiH₃", "ωB97M-V": 69.9, "PBE0-D3(BJ)": 57.1, "r²SCAN-D4": 50.4, "LC-ωPBE-D3(BJ)": 65.6, "ωB97M-V in C-PCM": 88.0}, {"member": "Si(NH₂)₃–N(SiH₃)₂", "ωB97M-V": 75.6, "PBE0-D3(BJ)": 60.0, "r²SCAN-D4": 51.5, "LC-ωPBE-D3(BJ)": 67.1, "ωB97M-V in C-PCM": 86.9}], "agreement": {"margin": 4.0, "all methods": {"on_each_member's_sign": {"agree": 3, "disagree": 0}, "on_each_pair's_order": {"agree": 0, "disagree": 0, "too_close_to_tell": 3}}, "PBE0-D3(BJ) against ωB97M-V": {"on_each_member's_sign": {"agree": 3, "disagree": 0}, "on_each_pair's_order": {"agree": 0, "disagree": 0, "too_close_to_tell": 3}, "mean_difference": -10.9, "mean_absolute_difference_as_percent_of_the_mean_size": 15.7, "mean_absolute_difference_in_changes_between_members_as_percent_of_their_mean_size": 86.4}, "r²SCAN-D4 against ωB97M-V": {"on_each_member's_sign": {"agree": 3, "disagree": 0}, "on_each_pair's_order": {"agree": 0, "disagree": 0, "too_close_to_tell": 3}, "mean_difference": -18.3, "mean_absolute_difference_as_percent_of_the_mean_size": 26.4, "mean_absolute_difference_in_changes_between_members_as_percent_of_their_mean_size": 97.0}, "LC-ωPBE-D3(BJ) against ωB97M-V": {"on_each_member's_sign": {"agree": 3, "disagree": 0}, "on_each_pair's_order": {"agree": 2, "disagree": 0, "too_close_to_tell": 1}, "mean_difference": -5.17, "mean_absolute_difference_as_percent_of_the_mean_size": 7.5, "mean_absolute_difference_in_changes_between_members_as_percent_of_their_mean_size": 43.9}, "ωB97M-V in C-PCM against ωB97M-V": {"on_each_member's_sign": {"agree": 3, "disagree": 0}, "on_each_pair's_order": {"agree": 2, "disagree": 0, "too_close_to_tell": 1}, "mean_difference": 14.6, "mean_absolute_difference_as_percent_of_the_mean_size": 21.1, "mean_absolute_difference_in_changes_between_members_as_percent_of_their_mean_size": 51.5}}}]}